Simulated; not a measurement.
{"material": "P-3m1 BaMg₂Sb₂(0001) on P6₃/mmc LaSeF(0001)", "family": "junctions of semiconductors and insulators", "design": {"substrate": "LaSeF", "film": "BaMg2Sb2", "fit": 1}, "method": "One abrupt interface between two stoichiometric slabs in vacuum, at 0 K, with the film strained to the substrate. Indices are on the axes of each space group's standard setting. Each crystal was relaxed beforehand in r²SCAN+rVV10 in VASP. The learned potential PET-MAD ranked its faces and endings, and with D3 chose the arrangement, and but for magnetic metals and some other magnets set the film's thinning and inner displacements and each slab's far face, which DFT holds as they are. r²SCAN+rVV10 in our DFT code (PAW, 480 eV, dipole correction) relaxed up to 6 Å on each side of the interface, and the same atoms of each slab alone, for up to three pairs of endings. The values are those of the pair with the highest work of separation less the cost of its two cuts, which is the potential's less what the bare slabs gain in DFT. Band edges are those of the unstrained bulk crystals in HSE06, plus any spin–orbit shift from r²SCAN in VASP, lined up by the atoms' potentials in each slab's middle, and followed to the interface along any field there.", "check_against_measurements": {"summary": "The valence offsets were compared with published measurements on 103 pairs, whatever face was measured, and the conduction offsets on 40, many of them derived from measured gaps. They were 0.91 and 0.93 eV off (root mean square). Half of the valence offsets were within 0.38 eV, but 19 missed by over 1 eV, and the worst by 3.9 eV. Sorted afterwards, those with a face that is said to be made neutral by a partly filled plane, or with a warning of a field, did no better than predicting no change, and those with a gap of over 6 eV were about 1.2 eV off. The work and the dipole are unchecked. About a fifth of the library was added after this comparison: most of its magnets, ordered alloys and semimetals, every crystal of over 24 atoms, and those with Pr, Nd or a noble gas.", "properties": {"valence offset": {"bar": "missed, with a mean error in a change of 0.92 eV, against a bar of 0.35 and 1.76 for predicting no change", "least_change_taken_as_resolved": "0.95 eV"}, "conduction offset": {"bar": "missed, with a mean error in a change of 0.70 eV, against a bar of 0.35 and 1.42 for predicting no change", "least_change_taken_as_resolved": "0.95 eV"}}}, "warnings": ["Nothing tests how far the two crystals would react in time, or whether this interface could be grown. Other faces, endings or oxygen contents can give very different values."], "caution": "Some of these results are doubtful; see the notes after them.", "substrate": {"formula": "LaSeF", "space_group": "P6_3/mmc", "lattice_lengths_A": [4.205, 4.205, 8.193], "face": "(0001)", "cells_in_the_ending": 2, "outer_planes_before_relaxing": "LaF, Se₂ at 2.0 Å", "on_the_relaxed_bare_face": "each element's outermost atom lies at a depth of 0.0 Å for F, 1.1 Å for La and 2.7 Å for Se", "hse06_gap_eV": 2.45, "r2scan_rvv10_gap_without_spin_orbit_coupling_eV": 2.08, "spin_orbit_coupling_included": true, "bare_ionisation_energy_eV": 4.54, "bare_electron_affinity_eV": 2.09}, "film": {"formula": "BaMg2Sb2", "space_group": "P-3m1", "lattice_lengths_A": [4.776, 4.776, 8.149], "face": "(0001)", "cells_in_the_ending": 1, "outer_planes_before_relaxing": "Mg, Sb at 0.9 Å", "on_the_relaxed_bare_face": "each element's outermost atom lies at a depth of 0.0 Å for Mg, 0.5 Å for Sb and 2.8 Å for Ba", "note": "The lattice lengths are the unstrained crystal's, and the bare levels the strained film's.", "hse06_gap_eV": 1.17, "r2scan_rvv10_gap_without_spin_orbit_coupling_eV": 1.16, "spin_orbit_coupling_included": true, "bare_ionisation_energy_eV": 4.33, "bare_electron_affinity_eV": 3.16}, "fit": "3 cells of BaMg₂Sb₂(0001) on 4 of LaSeF(0001), with [01-10] along [11-20], in 61.3 Å² and 105 atoms; the film is strained by +1.7% and +1.7% in the plane and −1.0% along its normal", "values": {"valence_offset_eV": 0.79, "conduction_offset_eV": -0.49, "work_of_separation_J_per_m2": 0.69, "shortest_distance_across_A": 1.92, "interface_dipole_eV": 0.58, "alignment": "straddling (type I), with the lower conduction edge in BaMg₂Sb₂ and the higher valence edge in BaMg₂Sb₂"}, "standard_errors": {}, "definitions": {"valence_offset_eV": "The film's valence edge less the substrate's.", "conduction_offset_eV": "The film's conduction edge less the substrate's.", "work_of_separation_J_per_m2": "The energy to part the interface into two relaxed slabs, with the film still strained.", "shortest_distance_across_A": "The shortest distance between an atom of the substrate and one of the film.", "interface_dipole_eV": "How far joining raises the film's levels against the substrate's, from where a common vacuum level puts them."}, "search": ["the learned potential PET-MAD, with D3's dispersion, relaxed 32 placings of 2 pairs of endings, and has a work of separation of 0.71 J/m² for this one", "LaSeF(0001) is made neutral by a partly filled outer plane, and ends, before relaxing and in 2 cells of its face, in LaF, Se₂ at 2.0 Å", "BaMg₂Sb₂ ends, before relaxing and in one cell of its face, in Mg, Sb at 0.9 Å"], "other_endings": ["in the same DFT with LaSeF ending in Se, La₂F₂ at 2.0 Å, which ranks 0.27 J/m² behind: valence offset +2.37 eV, conduction offset +1.09 eV, dipole −0.40 eV and work of separation 0.50 J/m², with a bare ionisation energy of 7.11 eV for LaSeF and Mg–Se nearest across (its joined cell's furthest atom, of Sb, moved 0.93 Å; less sure, for charge in r²SCAN's own bands)"], "bonding": "shortest distance across 1.92 Å (Mg–F, the film's atom first); contacts within 1.17 times their covalent radii and 0.7 Å of both atoms' shortest: Mg–F 3.3 per nm² at 1.92–1.94 Å, Sb–La 3.3 per nm² at 3.57–3.84 Å", "structure": {"cell_A": [[-8.411, 0.0, 0.0], [4.205, -7.284, 0.0], [0.0, 0.0, 60.48]], "symbols": "La F Se Se La F La F Se Se La F La F Se Se La F La F Se Se La F La F Se Se La F La F Se Se La F La F Se Se La F La F Se Se La F La F Se Se La F La F Se Se La F Mg Sb Ba Sb Mg Mg Sb Ba Sb Mg Mg Sb Ba Sb Mg Mg Sb Ba Sb Mg Mg Sb Ba Sb Mg Mg Sb Ba Sb Mg Mg Sb Ba Sb Mg Mg Sb Ba Sb Mg Mg Sb Ba Sb Mg", "substrate_atoms": 60, "positions_from_the_learned_potential_A": [[-2.31, -6.2, 8.73], [-3.64, -4.53, 7.62], [2.1, -3.64, 10.4], [-2.14, -3.66, 10.32], [-2.09, -1.21, 12.39], [-0.02, -2.44, 12.4], [-4.21, -4.86, 12.42], [-2.07, -6.06, 12.43], [2.1, -3.64, 14.46], [-2.1, -3.64, 14.46], [0.0, -2.43, 16.51], [-2.1, -1.21, 16.51], [-2.1, -6.07, 16.51], [-4.21, -4.86, 16.51], [2.1, -3.64, 18.56], [-2.1, -3.64, 18.56], [-2.1, -1.21, 20.61], [0.0, -2.43, 20.61], [-4.21, -4.86, 20.61], [-2.1, -6.07, 20.61], [2.1, -3.64, 22.66], [-2.1, -3.64, 22.66], [-0.02, -2.43, 24.69], [-2.09, -1.21, 24.71], [-2.09, -6.06, 24.7], [-4.25, -4.84, 24.72], [2.09, -3.7, 26.92], [-2.04, -3.65, 26.7], [-3.95, -4.66, 28.41], [-3.0, -6.59, 29.51], [-4.42, -2.56, 8.73], [-5.74, -0.89, 7.62], [4.2, -7.28, 10.4], [-4.24, -0.02, 10.32], [0.01, -4.85, 12.39], [2.09, -6.08, 12.4], [-6.31, -1.22, 12.42], [-4.18, -2.41, 12.43], [0.0, 0.0, 14.46], [-4.21, -0.0, 14.46], [2.1, -6.07, 16.51], [0.0, -4.86, 16.51], [-4.21, -2.43, 16.51], [-6.31, -1.21, 16.51], [0.0, 0.0, 18.56], [-4.21, -0.0, 18.56], [0.0, -4.86, 20.61], [2.1, -6.07, 20.61], [-6.31, -1.21, 20.61], [-4.21, -2.43, 20.61], [0.0, 0.0, 22.66], [-4.21, -0.0, 22.66], [2.09, -6.08, 24.74], [0.04, -4.84, 24.71], [-4.19, -2.41, 24.7], [-6.33, -1.27, 24.73], [-4.18, -7.22, 26.74], [-0.03, -7.28, 26.69], [-6.18, -1.16, 28.32], [-4.15, -2.34, 29.22], [-2.26, -4.28, 52.86], [-3.66, -1.86, 52.37], [-5.06, -4.28, 50.1], [-2.26, -4.28, 47.95], [-3.66, -1.85, 47.08], [-2.26, -4.28, 45.06], [-3.66, -1.85, 44.2], [-5.06, -4.28, 42.04], [-2.26, -4.28, 39.88], [-3.66, -1.85, 39.02], [-2.26, -4.28, 36.99], [-3.66, -1.85, 36.13], [-5.07, -4.28, 34.0], [-2.28, -4.25, 31.81], [-3.61, -1.84, 31.02], [1.95, -6.71, 52.86], [0.55, -4.29, 52.37], [-0.85, -6.71, 50.1], [1.95, -6.71, 47.95], [0.55, -4.28, 47.08], [1.95, -6.71, 45.06], [0.55, -4.28, 44.2], [-0.86, -6.71, 42.04], [1.95, -6.71, 39.88], [0.55, -4.28, 39.02], [1.95, -6.71, 36.99], [0.55, -4.28, 36.13], [-0.82, -6.72, 34.0], [1.96, -6.67, 31.63], [0.48, -4.29, 31.16], [-6.47, -1.86, 52.86], [-3.66, -6.71, 52.37], [-0.85, -1.85, 50.1], [-6.46, -1.85, 47.95], [-3.66, -6.71, 47.08], [-6.46, -1.85, 45.06], [-3.66, -6.71, 44.2], [-0.86, -1.85, 42.04], [-6.46, -1.85, 39.88], [-3.66, -6.71, 39.02], [-6.46, -1.85, 36.99], [-3.66, -6.71, 36.13], [-0.88, -1.85, 34.0], [-6.47, -1.91, 31.78], [-3.62, -6.76, 31.37]], "relaxed_positions_A": [[-2.31, -6.2, 8.73], [-3.64, -4.53, 7.62], [2.1, -3.64, 10.4], [-2.14, -3.66, 10.32], [-2.09, -1.21, 12.39], [-0.02, -2.44, 12.4], [-4.21, -4.86, 12.42], [-2.07, -6.06, 12.43], [2.1, -3.64, 14.46], [-2.1, -3.64, 14.46], [0.0, -2.43, 16.51], [-2.1, -1.21, 16.51], [-2.1, -6.07, 16.51], [-4.21, -4.86, 16.51], [2.1, -3.64, 18.56], [-2.1, -3.64, 18.56], [-2.1, -1.21, 20.61], [0.0, -2.43, 20.61], [-4.21, -4.86, 20.61], [-2.1, -6.07, 20.61], [2.1, -3.64, 22.66], [-2.1, -3.64, 22.66], [-0.02, -2.43, 24.69], [-2.09, -1.2, 24.71], [-2.09, -6.06, 24.71], [-4.25, -4.84, 24.73], [2.09, -3.69, 26.92], [-2.06, -3.64, 26.72], [-3.97, -4.69, 28.41], [-3.03, -6.62, 29.53], [-4.42, -2.56, 8.73], [-5.74, -0.89, 7.62], [4.2, -7.28, 10.4], [-4.24, -0.02, 10.32], [0.01, -4.85, 12.39], [2.09, -6.08, 12.4], [-6.31, -1.22, 12.42], [-4.18, -2.41, 12.43], [0.0, 0.0, 14.46], [-4.21, 0.0, 14.46], [2.1, -6.07, 16.51], [0.0, -4.86, 16.51], [-4.21, -2.43, 16.51], [-6.31, -1.21, 16.51], [0.0, 0.0, 18.56], [-4.21, 0.0, 18.56], [0.0, -4.86, 20.61], [2.1, -6.07, 20.61], [-6.31, -1.21, 20.61], [-4.21, -2.43, 20.61], [0.0, 0.0, 22.66], [-4.21, 0.0, 22.66], [2.09, -6.08, 24.72], [0.04, -4.83, 24.72], [-4.18, -2.41, 24.71], [-6.33, -1.26, 24.75], [-4.19, -7.24, 26.75], [-0.01, -7.26, 26.73], [-6.17, -1.16, 28.34], [-4.21, -2.39, 29.26], [-2.26, -4.3, 52.9], [-3.66, -1.88, 52.41], [-5.06, -4.3, 50.13], [-2.26, -4.3, 47.98], [-3.66, -1.87, 47.12], [-2.26, -4.3, 45.09], [-3.66, -1.87, 44.23], [-5.06, -4.3, 42.07], [-2.26, -4.3, 39.91], [-3.66, -1.87, 39.05], [-2.26, -4.3, 37.03], [-3.66, -1.87, 36.16], [-5.06, -4.3, 34.01], [-2.26, -4.27, 31.83], [-3.59, -1.87, 31.02], [1.94, -6.73, 52.9], [0.54, -4.3, 52.41], [-0.85, -6.73, 50.13], [1.95, -6.73, 47.98], [0.55, -4.3, 47.12], [1.95, -6.73, 45.09], [0.54, -4.3, 44.23], [-0.86, -6.73, 42.07], [1.95, -6.73, 39.91], [0.55, -4.3, 39.05], [1.95, -6.73, 37.03], [0.54, -4.3, 36.16], [-0.82, -6.74, 34.0], [1.95, -6.69, 31.68], [0.5, -4.32, 31.14], [-6.47, -1.87, 52.9], [-3.66, -6.73, 52.41], [-0.85, -1.87, 50.13], [-6.46, -1.87, 47.98], [-3.66, -6.73, 47.12], [-6.46, -1.87, 45.09], [-3.66, -6.73, 44.23], [-0.86, -1.87, 42.07], [-6.46, -1.87, 39.91], [-3.66, -6.73, 39.05], [-6.46, -1.87, 37.03], [-3.66, -6.73, 36.16], [-0.88, -1.86, 34.02], [-6.47, -1.93, 31.81], [-3.62, -6.78, 31.35]], "largest_force_eV_per_A": 0.009}, "notes_on_the_results": {"warnings": ["LaSeF's bare levels, and so the dipole, are those of its partly filled plane, and may be far from a real surface's. So may the line-up, where the crystals hardly bond.", "The joined cell has rearranged, moving an atom of F in LaSeF by 1.3 Å, and another search could end elsewhere."]}, "run_times": ["structure search with the learned potential PET-MAD and D3 (105 atoms): 111 s on 16 vCPUs (AMD EPYC).", "r²SCAN+rVV10 potentials and edges of a bulk crystal in our DFT code, 2 runs (5 to 6 atoms): 6 s each on 16 vCPUs (AMD EPYC).", "HSE06 band edges of a bulk crystal in our DFT code, 2 runs (5 to 6 atoms): 8 to 10 s each on 16 vCPUs (AMD EPYC).", "r²SCAN+rVV10 relaxation of a slab in our DFT code, 5 runs (45 to 105 atoms): 33 to 287 s each on 16 vCPUs (AMD EPYC, Intel Xeon).", "r²SCAN+rVV10 single point of a slab in our DFT code, 5 runs (45 to 105 atoms): 78 to 467 s each on 16 vCPUs (Intel Xeon)."]}